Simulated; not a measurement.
{"formula": "La8Ti", "space_group": "I4/mmm", "property": "magnetic ground state among collinear orders", "method": {"name": "r²SCAN", "program": "dft", "known_error": "On metals with no moment on V to Ni or in an f shell in our tests, it told rightly whether a magnet has a net moment or is an antiferromagnet in 4 of 7, gave moments to 7 of 18 that have no magnetic order, and made weak magnets' moments several times too large. Its competing phases and elements may have used any of our builds. Put on one zero, their energies agreed within 0.13 meV per atom in nine of ten, but about one magnetic run in fifty ended in another state."}, "notes": ["The moments are spins alone, and a site's is that within a sphere whose radius is about 0.4 of its atom's shortest bond.", "A label such as La2 counts that element's sites, in the structure's order.", "r²SCAN can give a metal moments that are too large, or that the real one lacks, and can choose the wrong order."], "caution": "Some of these results are doubtful; see the notes after them.", "structure": {"cell": {"a": 10.931, "c": 5.227}, "sites": [["La", "8h", 0.3386, 0.3386, 0], ["La", "8i", 0.3269, 0, 0], ["Ti", "2a", 0, 0, 0]], "relaxed_in": "r²SCAN", "starting_structure": "a guess, made by putting other elements into a known structure and scaling its cell"}, "values": {"magnetic_order": "ferromagnetic", "kind_of_order_is_decided_in_this_method": true, "net_moment_μB_per_formula_unit": 0.74, "magnetisation_T": 0.028, "site_moments_μB": {"La2": -0.22, "Ti": 2.16}, "spin_polarisation_at_fermi_level_percent": -15, "list_of_orders": [{"order": "parallel spins", "energy_meV_per_magnetic_atom": 0}, {"order": "spins opposed in none of the Ti–Ti pairs at 5.23 Å and 1/4 at 8.16 Å", "energy_meV_per_magnetic_atom": 65}, {"order": "spins opposed in all of the Ti–Ti pairs at 5.23 Å and half at 8.16 Å", "energy_meV_per_magnetic_atom": 149}, {"order": "spins opposed in none of the Ti–Ti pairs at 5.23 Å and half at 8.16 Å", "energy_meV_per_magnetic_atom": 199}]}, "ground_state": {"method": "r²SCAN", "program": "dft", "energy_above_hull_meV_per_atom": 92}, "notes_on_the_results": {"notes": ["By their coarse meshes of k-points, the list's energies can be several meV off.", "The polarisation is averaged over about 0.1 eV, and is negative since it favours the minority spin.", "This is the lowest state found from six collinear starts. The list's distances and energies, per Ti, are from rougher runs with fewer k-points, on the structure relaxed from parallel spins. With the two compared states relaxed and with the full k-points, the best other state lies 31 meV per Ti higher. The best other state turns over less often than the simplest orders do, as with two layers up and two down, or unevenly, as with one spin in four. Against parallel spins, the lowest of the simplest lies at +130 meV per Ti with the full k-points. The list leaves out further states, from +212 up.", "The best other state, which lay at +65 meV per Ti in the rougher runs, has relaxed into a structure that differs from the ground state's by a strain of up to 0.7% and shifts of up to 0.12 Å. A start with parallel spins that is relaxed from there reaches no clearly lower form."]}}